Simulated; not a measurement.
{"property": "nucleation of a metal on a surface: a small cluster, flat against heaped", "metal": "Ti", "atoms": 2, "substrate": "monolayer h-BN", "series": ["Ti clusters on monolayer h-BN, by the number of atoms", "Clusters of 2 atoms on monolayer h-BN, by the metal", "Clusters of 2 Ti atoms, by the substrate"], "slab": "It's one free-standing layer. Its cell has 50 atoms.", "method": "Plane-wave PAW DFT, with a dipole correction, a 2×2 k-mesh and 0.03 eV of Gaussian smearing, from which the energies are extrapolated to none. r²SCAN+rVV10 (cutoff 510 eV) chose the structures. PBEsol (510 eV) and rev-vdW-DF2 (510 eV) relaxed those again wherever they give a value, with no wider search. Each of these has its own lattice constant. HSE06+D3(BJ) (510 eV) gives single points on r²SCAN+rVV10's structures. In the DFT code each final energy had a search for lower electronic states with collinear spins, which doesn't try every magnetic order. There is no spin–orbit, zero-point or thermal term, and no vibrations were calculated. The free atom is in each method's lowest state, which needn't be the real atom's.", "search": "The learned potentials PET-MAD-S v1.6.0 and PET-OMat-S v1.0.0 (with D3) and a third one relaxed 350 random, grown and altered starts, and any that split or came within 4.3 Å of its periodic image was dropped. r²SCAN+rVV10 at 450 eV on a 1×1 k-mesh shifted off Γ began to relax 15 of their low structures, and went on with 11, of which 7 had the full settings. A potential also chose some of the relaxations' steps, but every structure here ends on DFT's own forces (at most 0.06 eV/Å, or 0.08 in the other relaxed methods).", "definitions": "A cluster is heaped if an atom sits on top of others, or stands over 1.2 Å above one and clearly further from the slab, so an upright one counts. Any other is called flat, and can be tilted, puckered or even three-dimensional. Either may be a saddle. One under which a bond of the slab has parted counts apart, as reacted. Reactions, alloying and defects weren't searched for. But for their difference, the energies are of the lower of flat and heaped, and a positive binding is a gain.", "known_errors": "This method missed our own marks against measurements. In r²SCAN+rVV10, dimers' binding on metals had a median error of 47% (0.09 eV; always guessing the measured median gives 34%), too strong in 6 of 14, with the right sign in 10 of 11 changes over 0.1 eV. Lone atoms' binding, nearly all on metals, had a median error of 26% (0.53 eV; always guessing the measured median gives 15%), too strong in 21 of 26, with the right sign in 48 of 62 changes over 0.1 eV. Whether the flat cluster of six is the lower gave the observed wetting in 50 of 59 pairs, and wrongly said 'wets' in 9 and 'does not wet' in 0, while guessing that metals alone are wetted gets 50. No nitride, silica or passivated face was among these. A search of twice the effort from another seed, on 25 random pairs of this sort, ended over 0.1 eV lower for 8 of 129 structures and as much higher for 1 (by at most 1.2 eV, or 11% of that one's binding against free atoms). It found 6 forms that the first hadn't, and missed 3. With a denser mesh (and a metal one layer thicker) or a wider sheet, the binding per atom of 12 clusters of four against free atoms moved by at most 0.09 eV (2%). Heaped less flat moved by at most 0.11 eV (10% of its mean size), but for one case whose new search missed the lowest heap, by 2.0 eV.", "energies_eV": {"heaped less flat, for the whole cluster (positive if flat is lower)": {"r²SCAN+rVV10": 0.47, "PBEsol": 1.17, "rev-vdW-DF2": 1.03, "HSE06+D3(BJ)": 0.24}, "binding per atom, against lone adatoms": {"r²SCAN+rVV10": 0.6, "PBEsol": 1.22, "rev-vdW-DF2": 1.18, "HSE06+D3(BJ)": 0.5}, "binding of the last atom, against a lone adatom": {"r²SCAN+rVV10": 1.21, "PBEsol": 2.43, "rev-vdW-DF2": 2.36, "HSE06+D3(BJ)": 0.99}, "energy per atom over the bulk metal": {"r²SCAN+rVV10": 3.44, "PBEsol": 3.48, "rev-vdW-DF2": 3.28}, "binding per atom, against free atoms": {"r²SCAN+rVV10": 1.43, "PBEsol": 2.34, "rev-vdW-DF2": 2.11, "HSE06+D3(BJ)": 1.16}}, "agreement_on_the_sign": {"heaped less flat, for the whole cluster (positive if flat is lower)": "all 4 methods agree", "binding per atom, against lone adatoms": "all 4 methods agree"}, "structures_in_r²SCAN+rVV10": {"surface_cell_ang": [[12.5, 0.0], [6.25, 10.82]], "flat": {"shape": "a line", "raised_atoms": 0, "distances_between_neighbours_ang": [1.99], "each_atom's_nearest_in_the_slab_ang": ["N 2.30, B 2.39", "N 2.30, B 2.39"], "heights_over_the_clean_slab's_highest_atom_but_H_ang": [2.53, 2.53], "largest_move_of_a_slab_atom_but_H_ang": 0.43, "bader_charge_e": 0.6, "atoms'_Hirshfeld_moments_muB": [0.9, 0.9], "moment_of_the_cell_muB": 2.0, "highest_filled_and_lowest_empty_level_on_the_mesh_from_the_vacuum_eV": [-3.75, -2.47], "binding_within_the_cluster_lifted_off_and_frozen_eV": 1.55, "binding_of_that_frozen_cluster_to_the_slab_eV": 1.32, "distance_to_its_periodic_image_ang": 10.5, "atoms_from_its_middle_ang": ["Ti 0.50 0.86 0.00", "Ti -0.50 -0.86 0.00"], "nearest_slab_atoms_ang": ["N -0.48 -1.19 -2.27", "N 0.80 1.01 -2.27", "B -0.50 0.29 -2.09", "B 0.78 2.45 -2.43", "B -1.73 -1.90 -2.43", "B 0.78 -1.90 -2.44", "B 2.04 0.27 -2.44", "N -1.74 1.00 -2.46"]}, "heaped": {"shape": "a line", "raised_atoms": 1, "distances_between_neighbours_ang": [2.48], "each_atom's_nearest_in_the_slab_ang": ["N 4.64", "N 2.41, N 2.41, N 2.41, B 2.45, B 2.45, B 2.46"], "heights_over_the_clean_slab's_highest_atom_but_H_ang": [4.48, 2.0], "largest_move_of_a_slab_atom_but_H_ang": 0.06, "bader_charge_e": 0.4, "atoms'_Hirshfeld_moments_muB": [2.4, 2.9], "moment_of_the_cell_muB": 6.0, "highest_filled_and_lowest_empty_level_on_the_mesh_from_the_vacuum_eV": [-3.42, -2.5], "binding_within_the_cluster_lifted_off_and_frozen_eV": 1.45, "binding_of_that_frozen_cluster_to_the_slab_eV": 0.94, "distance_to_its_periodic_image_ang": 12.5, "atoms_from_its_middle_ang": ["Ti 0.00 0.00 1.24", "Ti 0.00 0.00 -1.24"], "nearest_slab_atoms_ang": ["N 0.00 1.43 -3.18", "N -1.25 -0.73 -3.18", "N 1.25 -0.73 -3.17", "B 0.00 -1.48 -3.20", "B 1.28 0.73 -3.20", "B -1.27 0.73 -3.21"]}}, "states_in_HSE06+D3(BJ)": {"flat": {"moment_of_the_cell_muB": 2.0, "highest_filled_and_lowest_empty_level_on_the_mesh_from_the_vacuum_eV": [-3.88, -2.16]}, "heaped": {"moment_of_the_cell_muB": 6.0, "highest_filled_and_lowest_empty_level_on_the_mesh_from_the_vacuum_eV": [-3.71, -1.88]}, "clean slab": {"band_edges_from_the_vacuum_on_a_3x3_mesh_through_Gamma_eV": [-6.57, -0.9]}, "D3's_part_of_heaped_less_flat_which_can_jump_with_coordination_eV": 0.15}, "lone_adatom": {"binding_against_the_free_atom_eV": {"r²SCAN+rVV10": 0.83, "PBEsol": 1.12, "rev-vdW-DF2": 0.93, "HSE06+D3(BJ)": 0.67}, "in_r²SCAN+rVV10": {"each_atom's_nearest_in_the_slab_ang": ["N 2.48, N 2.50, B 2.50, N 2.50, B 2.51, B 2.53"], "heights_over_the_clean_slab's_highest_atom_but_H_ang": [2.07], "largest_move_of_a_slab_atom_but_H_ang": 0.04, "bader_charge_e": 0.38, "atoms'_Hirshfeld_moments_muB": [3.2], "moment_of_the_cell_muB": 4.0, "highest_filled_and_lowest_empty_level_on_the_mesh_from_the_vacuum_eV": [-3.36, -1.95]}}, "free_atom's_unpaired_electrons": {"r²SCAN+rVV10": 4.0, "PBEsol": 4.0, "rev-vdW-DF2": 3.5, "HSE06+D3(BJ)": 2.0}, "bulk_metal_cohesive_energy_eV": {"r²SCAN+rVV10": 4.88, "PBEsol": 5.82, "rev-vdW-DF2": 5.38}, "clean_slab_in_r²SCAN+rVV10": {"band_edges_from_the_vacuum_on_a_3x3_mesh_through_Gamma_eV": [-6.04, -0.84]}, "run_times": ["relaxations with a learned potential, and not DFT, 6 runs (51 to 52 atoms): 1 to 9 s each on one shared H100.", "search for a cluster's structures on the learned potential PET-MAD-S v1.6.0, 2 runs (51 to 52 atoms): 133 to 251 s each on 8 vCPUs (AMD EPYC, Intel Xeon).", "search for a cluster's structures on the learned potential PET-OMat-S v1.0.0, 2 runs (51 to 52 atoms): 121 to 245 s each on 8 vCPUs (AMD EPYC, Intel Xeon).", "r²SCAN+rVV10 points of a first look at a cluster, in the DFT code, 11 runs (51 to 52 atoms): 53 to 667 s each on 8 vCPUs (AMD EPYC, AMD EPYC 9755, Intel Xeon).", "r²SCAN+rVV10 points of a first look at a cluster (first steps chosen on PET-MAD-S v1.6.0, corrected to them), in the DFT code, 4 runs (51 to 52 atoms): 61 to 203 s each on 8 vCPUs (AMD EPYC, Intel Xeon).", "r²SCAN+rVV10 points of a first look at a cluster (first steps chosen on PET-OMat-S v1.0.0, corrected to them), in the DFT code, 7 runs (51 to 52 atoms): 66 to 290 s each on 8 vCPUs (AMD EPYC, AMD EPYC 9755, Intel Xeon).", "r²SCAN+rVV10 points that relax a cluster (first steps chosen on PET-MAD-S v1.6.0, corrected to them), in the DFT code (52 atoms): 30 s on 8 vCPUs (AMD EPYC).", "r²SCAN+rVV10 points that relax a cluster, in the DFT code, 9 runs (51 to 52 atoms): 98 to 630 s each on 8 vCPUs (AMD EPYC, AMD EPYC 9755, Intel Xeon).", "r²SCAN+rVV10 points that relax a cluster (first steps chosen on PET-OMat-S v1.0.0, corrected to them), in the DFT code, 4 runs (52 atoms): 136 to 628 s each on 8 vCPUs (AMD EPYC, Intel Xeon).", "r²SCAN+rVV10 points that relax a cluster, with the search for lower states, in the DFT code, 5 runs (51 to 52 atoms): 290 to 974 s each on 16 vCPUs (AMD EPYC, AMD EPYC 9755, Intel Xeon, Intel Xeon 6975P-C).", "r²SCAN+rVV10 points that relax a cluster, with the search for lower states (first steps chosen on PET-MAD-S v1.6.0, corrected to them), in the DFT code (52 atoms): 551 s on 16 vCPUs (Intel Xeon).", "r²SCAN+rVV10 points that relax a cluster, with the search for lower states (first steps chosen on PET-OMat-S v1.0.0, corrected to them), in the DFT code, 2 runs (52 atoms): 714 to 2,017 s each on 16 vCPUs (AMD EPYC, Intel Xeon).", "PBEsol points that relax a cluster, with the search for lower states, in the DFT code, 3 runs (51 to 52 atoms): 199 to 387 s each on 16 vCPUs (AMD EPYC 9755, Intel Xeon, Intel Xeon 6975P-C).", "rev-vdW-DF2 points that relax a cluster, with the search for lower states, in the DFT code, 3 runs (51 to 52 atoms): 186 to 256 s each on 16 vCPUs (AMD EPYC, Intel Xeon, Intel Xeon 6975P-C).", "HSE06+D3(BJ) single point of a cluster on its slab, with the search for lower states, in the DFT code, 3 runs (51 to 52 atoms): 341 to 2,255 s each on 32 vCPUs (AMD EPYC, Intel Xeon).", "r²SCAN+rVV10 single points of a cluster lifted off its slab, with the search for lower states, in the DFT code, 2 runs (2 atoms): 202 to 223 s each on 8 vCPUs (AMD EPYC 9755, Intel Xeon).", "r²SCAN+rVV10 scan of a sheet's lattice constant in the DFT code (2 atoms): 7 s on 8 vCPUs (AMD EPYC).", "r²SCAN+rVV10 relaxation of a clean slab (50 atoms): 45 s on 16 vCPUs (AMD EPYC).", "test of whether clusters break a slab's bonds, on the learned potential PET-MAD-S v1.6.0 (54 atoms): 172 s on 4 vCPUs (AMD EPYC).", "test of whether clusters break a slab's bonds, on the learned potential PET-OMat-S v1.0.0 (54 atoms): 91 s on 4 vCPUs (AMD EPYC).", "drawing of a cluster's random starts, 14 runs (51 to 56 atoms): 2 to 3 s each on 4 vCPUs (AMD EPYC, Intel Xeon).", "PBEsol scan of a sheet's lattice constant in the DFT code (2 atoms): 7 s on 8 vCPUs (AMD EPYC).", "PBEsol relaxation of a clean slab, 2 runs (50 atoms): 6 to 28 s each on 16 vCPUs (AMD EPYC).", "rev-vdW-DF2 scan of a sheet's lattice constant in the DFT code (2 atoms): 8 s on 8 vCPUs (AMD EPYC).", "rev-vdW-DF2 relaxation of a clean slab, 2 runs (50 atoms): 8 to 46 s each on 16 vCPUs (AMD EPYC).", "r²SCAN+rVV10 single point of a clean slab, with the search for lower states, in the DFT code (50 atoms): 43 s on 16 vCPUs (AMD EPYC).", "r²SCAN+rVV10 states of a free atom in the DFT code (1 atoms): 75 s on 8 vCPUs (AMD EPYC).", "r²SCAN+rVV10 relaxation of a bulk metal in the DFT code (2 atoms): 17 s on 8 vCPUs (AMD EPYC).", "r²SCAN+rVV10 single point of a clean slab, for its band edges, in the DFT code (50 atoms): 10 s on one H200.", "PBEsol single point of a clean slab, with the search for lower states, in the DFT code (50 atoms): 32 s on 16 vCPUs (AMD EPYC).", "PBEsol states of a free atom in the DFT code (1 atoms): 69 s on 8 vCPUs (AMD EPYC).", "PBEsol relaxation of a bulk metal in the DFT code (2 atoms): 9 s on 8 vCPUs (AMD EPYC).", "rev-vdW-DF2 single point of a clean slab, with the search for lower states, in the DFT code (50 atoms): 36 s on 16 vCPUs (AMD EPYC).", "rev-vdW-DF2 states of a free atom in the DFT code (1 atoms): 124 s on 8 vCPUs (AMD EPYC).", "rev-vdW-DF2 relaxation of a bulk metal in the DFT code (2 atoms): 12 s on 8 vCPUs (AMD EPYC).", "HSE06+D3(BJ) single point of a clean slab, with the search for lower states, in the DFT code (50 atoms): 21 s on one H100.", "HSE06+D3(BJ) states of a free atom in the DFT code (1 atoms): 41 s on 8 vCPUs (AMD EPYC).", "HSE06+D3(BJ) single point of a clean slab, for its band edges, in the DFT code (50 atoms): 11 s on one H200."]}